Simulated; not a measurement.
{"formula": "K2PtH2F8", "space_group": "P2_1/c", "property": "Bader charges", "method": {"name": "r²SCAN, with Bader's analysis of the density", "program": "our DFT code", "known_error": "In our tests on over 100 crystals, our DFT code's and VASP's mean charges of an element differed by 0.01 e in the median, and by about 0.3 e at most, in perchlorates, where our DFT code's match a calculation with all the electrons."}, "notes": ["Sites are numbered by element in the order of the structure's list, and are given only where an element's atoms differ by 0.05 e or more.", "A Bader charge is not an oxidation state: in a salt it's usually smaller, and in an alloy it also counts how the atoms share the space.", "Our own script averages the atoms' charges, and gives any maximum of the density on a bond between two like atoms of a non-metal or metalloid to those atoms.", "The values leave out spin–orbit coupling.", "The remaining notes are on the crystal's structure and ground state.", "In our tests on compounds of Rh, Ir, Pd, Pt or Au with oxygen or a halogen, the gap in r²SCAN was typically 30 to 50% narrower than HSE06's, which may itself be too wide.", "With spin–orbit coupling a gap in r²SCAN is usually too narrow, so it needn't be nearer the real one than the gap without."], "values": {"mean_charges_e": {"K": 0.92, "Pt": 2.01, "H": 0.75, "F": -0.67}, "charges_of_unlike_sites_e": {"F1": -0.64, "F2": -0.63, "F3": -0.63, "F4": -0.78}, "mean_basin_volumes_Å3": {"K": 19.2, "Pt": 12.2, "H": 1.1, "F": 16.1}}, "structure": {"cell": {"a": 5.366, "b": 7.96, "c": 8.587, "beta": 92.31}, "sites": [["K", "4e", 0.4279, 0.1873, 0.7157], ["Pt", "2a", 0, 0, 0], ["H", "4e", 0.1434, 0.6589, 0.0501], ["F", "4e", 0.0932, 0.2345, 0.9668], ["F", "4e", 0.1741, 0.0034, 0.2029], ["F", "4e", 0.2996, 0.5714, 0.4002], ["F", "4e", 0.3025, 0.6039, 0.0575]], "relaxed_in": "r²SCAN", "starting_structure": "a guess, made by putting other elements into another crystal's structure, and relaxing or resizing it with learned potentials"}, "ground_state": {"method": "r²SCAN", "program": "our DFT code", "energy_above_hull_meV_per_atom": 0, "magnetic_order": "none"}, "run_times": {"this_property": ["Our DFT code, r²SCAN single point with Bader charges (26 atoms, 112 k-points): 13 s on 16 vCPUs (Intel Xeon)."]}}